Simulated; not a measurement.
{"material": "Pnma Sb₂S₃(100) on P6₃/m Si₃N₄(10-10)", "family": "junctions of semiconductors and insulators", "design": {"substrate": "Si3N4", "film": "Sb2S3", "fit": 1}, "method": "One abrupt interface between two stoichiometric slabs in vacuum, at 0 K, with the film strained to the substrate. Indices are on the axes of each space group's standard setting. Each crystal was relaxed beforehand in r²SCAN+rVV10 in VASP. The learned potential PET-MAD ranked its faces and endings, and with D3 chose the arrangement, and but for magnetic metals and some other magnets set the film's thinning and inner displacements and each slab's far face, which DFT holds as they are. r²SCAN+rVV10 in our DFT code (PAW, 480 eV, dipole correction) relaxed up to 6 Å on each side of the interface, and the same atoms of each slab alone, for up to three pairs of endings. The values are those of the pair with the highest work of separation less the cost of its two cuts, which is the potential's less what the bare slabs gain in DFT. Band edges are those of the unstrained bulk crystals in HSE06, plus any spin–orbit shift from r²SCAN in VASP, lined up by the atoms' potentials in each slab's middle, and followed to the interface along any field there.", "check_against_measurements": {"summary": "The valence offsets were compared with published measurements on 103 pairs, whatever face was measured, and the conduction offsets on 40, many of them derived from measured gaps. They were 0.91 and 0.93 eV off (root mean square). Half of the valence offsets were within 0.38 eV, but 19 missed by over 1 eV, and the worst by 3.9 eV. Sorted afterwards, those with a face that is said to be made neutral by a partly filled plane, or with a warning of a field, did no better than predicting no change, and those with a gap of over 6 eV were about 1.2 eV off. The work and the dipole are unchecked. About a fifth of the library was added after this comparison: most of its magnets, ordered alloys and semimetals, every crystal of over 24 atoms, and those with Pr, Nd or a noble gas.", "properties": {"valence offset": {"bar": "missed, with a mean error in a change of 0.92 eV, against a bar of 0.35 and 1.76 for predicting no change", "least_change_taken_as_resolved": "0.95 eV"}, "conduction offset": {"bar": "missed, with a mean error in a change of 0.70 eV, against a bar of 0.35 and 1.42 for predicting no change", "least_change_taken_as_resolved": "0.95 eV"}}}, "warnings": ["Nothing tests how far the two crystals would react in time, or whether this interface could be grown. Other faces, endings or oxygen contents can give very different values."], "caution": "Some of these results are doubtful; see the notes after them.", "substrate": {"formula": "Si3N4", "space_group": "P6_3/m", "lattice_lengths_A": [7.597, 7.597, 2.903], "face": "(10-10)", "cells_in_the_ending": 1, "outer_planes_before_relaxing": "Si, N₃ at 0.6 Å, Si at 1.1 Å, Si at 1.5 Å", "on_the_relaxed_bare_face": "each element's outermost atom lies at a depth of 0.0 Å for N and 0.4 Å for Si", "hse06_gap_eV": 5.79, "r2scan_rvv10_gap_without_spin_orbit_coupling_eV": 4.97, "spin_orbit_coupling_included": false, "bare_ionisation_energy_eV": 7.93, "bare_electron_affinity_eV": 2.14}, "film": {"formula": "Sb2S3", "space_group": "Pnma", "lattice_lengths_A": [11.443, 3.839, 11.22], "face": "(100)", "cells_in_the_ending": 1, "outer_planes_before_relaxing": "S, SbS at 0.8 Å, SbS at 1.9 Å, SbS at 2.8 Å", "on_the_relaxed_bare_face": "each element's outermost atom lies at a depth of 0.0 Å for S and 0.7 Å for Sb", "note": "The lattice lengths are the unstrained crystal's, and the bare levels the strained film's.", "hse06_gap_eV": 1.78, "r2scan_rvv10_gap_without_spin_orbit_coupling_eV": 1.47, "spin_orbit_coupling_included": true, "bare_ionisation_energy_eV": 5.79, "bare_electron_affinity_eV": 4.0}, "fit": "2 cells of Sb₂S₃(100) on 4 of Si₃N₄(10-10), with [010] along [1-210], in 88.2 Å² and 248 atoms; the film is strained by +3.5% and −1.1% in the plane and −0.6% along its normal", "values": {"valence_offset_eV": 0.36, "conduction_offset_eV": -3.65, "work_of_separation_J_per_m2": 0.87, "shortest_distance_across_A": 2.05, "interface_dipole_eV": -1.78, "alignment": "straddling (type I), with the lower conduction edge in Sb₂S₃ and the higher valence edge in Sb₂S₃"}, "standard_errors": {}, "definitions": {"valence_offset_eV": "The film's valence edge less the substrate's.", "conduction_offset_eV": "The film's conduction edge less the substrate's.", "work_of_separation_J_per_m2": "The energy to part the interface into two relaxed slabs, with the film still strained.", "shortest_distance_across_A": "The shortest distance between an atom of the substrate and one of the film.", "interface_dipole_eV": "How far joining raises the film's levels against the substrate's, from where a common vacuum level puts them."}, "search": ["the learned potential PET-MAD, with D3's dispersion, relaxed 32 placings, and has a work of separation of 0.93 J/m² for this one", "Si₃N₄ ends, before relaxing and in one cell of its face, in Si, N₃ at 0.6 Å, Si at 1.1 Å, Si at 1.5 Å", "Sb₂S₃ ends, before relaxing and in one cell of its face, in S, SbS at 0.8 Å, SbS at 1.9 Å, SbS at 2.8 Å"], "other_endings": [], "bonding": "shortest distance across 2.05 Å (Sb–N, the film's atom first); contacts within 1.17 times their covalent radii and 0.7 Å of both atoms' shortest: Sb–N 2.3 per nm² at 2.05–2.21 Å, S–Si 2.3 per nm² at 2.19–2.25 Å, Sb–Si 1.1 per nm² at 2.75 Å", "structure": {"cell_A": [[0.0, 7.597, 0.0], [-11.611, 0.0, 0.0], [0.0, 0.0, 56.0]], "symbols": "Si N N N Si Si N N Si Si N N N Si Si N N N Si Si N N Si Si N N N Si Si N N N Si Si N N Si Si N N N Si Si N N N Si Si N N Si Si N N N Si Si N N N Si Si N N Si Si N N N Si Si N N N Si Si N N Si Si N N N Si Si N N N Si Si N N Si Si N N N Si Si N N N Si Si N N Si Si N N N Si Si N N N Si Si N N Si Si N N N Si Si N N N Si Si N N Si Si N N N Si Si N N N Si Si N N Si Si N N N Si Si N N N Si Si N N Si Si N N N Si S Sb S S Sb Sb S S Sb S S Sb S S Sb Sb S S Sb S S Sb S S Sb Sb S S Sb S S Sb S S Sb Sb S S Sb S S Sb S S Sb Sb S S Sb S S Sb S S Sb Sb S S Sb S S Sb S S Sb Sb S S Sb S S Sb S S Sb Sb S S Sb S", "substrate_atoms": 168, "positions_from_the_learned_potential_A": [[-7.98, 7.37, 7.46], [-6.53, 3.79, 7.28], [-6.53, 6.57, 7.4], [-7.98, 1.39, 7.59], [-6.53, 2.33, 7.99], [-6.53, 5.01, 8.36], [-7.98, 5.27, 9.31], [-6.53, 2.35, 9.75], [-7.98, 2.41, 10.69], [-7.98, 5.4, 11.05], [-6.53, 6.23, 11.49], [-7.98, 1.01, 11.71], [-7.98, 3.8, 11.71], [-6.53, 0.22, 12.2], [-7.98, 3.58, 13.44], [-6.53, 7.6, 13.92], [-6.53, 2.78, 13.94], [-7.98, 5.17, 14.14], [-6.53, 6.0, 14.59], [-6.53, 1.38, 14.96], [-7.98, 1.41, 15.91], [-6.53, 6.19, 16.31], [-7.98, 6.22, 17.26], [-7.98, 1.59, 17.63], [-6.53, 2.43, 18.08], [-7.98, 4.82, 18.28], [-7.98, 0.0, 18.3], [-6.53, 4.01, 18.78], [-7.98, 7.38, 20.02], [-6.51, 3.78, 20.49], [-6.53, 6.57, 20.48], [-7.98, 1.37, 20.72], [-6.53, 2.2, 21.2], [-6.52, 5.18, 21.52], [-7.96, 5.24, 22.42], [-6.54, 2.33, 22.91], [-7.98, 2.47, 23.91], [-7.96, 5.31, 24.18], [-6.55, 6.22, 24.68], [-8.01, 1.0, 24.92], [-8.01, 3.81, 24.86], [-6.57, 0.18, 25.34], [-5.08, 7.37, 7.46], [-3.63, 3.79, 7.28], [-3.63, 6.57, 7.4], [-5.08, 1.39, 7.59], [-3.63, 2.33, 7.99], [-3.63, 5.01, 8.36], [-5.08, 5.27, 9.31], [-3.63, 2.35, 9.75], [-5.08, 2.41, 10.69], [-5.08, 5.4, 11.05], [-3.63, 6.23, 11.49], [-5.08, 1.01, 11.71], [-5.08, 3.8, 11.71], [-3.63, 0.22, 12.2], [-5.08, 3.58, 13.44], [-3.63, 7.6, 13.92], [-3.63, 2.78, 13.94], [-5.08, 5.17, 14.14], [-3.63, 6.0, 14.59], [-3.63, 1.38, 14.96], [-5.08, 1.41, 15.91], [-3.63, 6.19, 16.31], [-5.08, 6.22, 17.26], [-5.08, 1.59, 17.63], [-3.63, 2.43, 18.08], [-5.08, 4.82, 18.28], [-5.08, 0.0, 18.3], [-3.63, 4.01, 18.78], [-5.08, 7.38, 20.02], [-3.62, 3.79, 20.51], [-3.62, 6.57, 20.51], [-5.07, 1.36, 20.74], [-3.63, 2.2, 21.2], [-3.64, 5.18, 21.54], [-5.08, 5.26, 22.49], [-3.62, 2.35, 22.95], [-5.13, 2.53, 23.91], [-5.14, 5.29, 24.26], [-3.63, 6.2, 24.67], [-5.11, 1.01, 24.85], [-5.06, 3.8, 24.94], [-3.66, 0.24, 24.77], [-2.18, 7.37, 7.46], [-0.72, 3.79, 7.28], [-0.73, 6.57, 7.4], [-2.18, 1.39, 7.59], [-0.73, 2.33, 7.99], [-0.73, 5.01, 8.36], [-2.18, 5.27, 9.31], [-0.73, 2.35, 9.75], [-2.18, 2.41, 10.69], [-2.18, 5.4, 11.05], [-0.73, 6.23, 11.49], [-2.18, 1.01, 11.71], [-2.18, 3.8, 11.71], [-0.73, 0.22, 12.2], [-2.18, 3.58, 13.44], [-0.73, 7.6, 13.92], [-0.73, 2.78, 13.94], [-2.18, 5.17, 14.14], [-0.73, 6.0, 14.59], [-0.73, 1.38, 14.96], [-2.18, 1.41, 15.91], [-0.73, 6.19, 16.31], [-2.18, 6.22, 17.26], [-2.18, 1.59, 17.63], [-0.73, 2.43, 18.08], [-2.18, 4.82, 18.28], [-2.18, 0.0, 18.3], [-0.73, 4.01, 18.78], [-2.18, 7.38, 20.02], [-0.74, 3.78, 20.49], [-0.73, 6.57, 20.5], [-2.18, 1.36, 20.74], [-0.73, 2.2, 21.17], [-0.74, 5.17, 21.5], [-2.18, 5.22, 22.5], [-0.74, 2.38, 22.9], [-2.16, 2.52, 23.88], [-2.18, 5.32, 24.23], [-0.71, 6.2, 24.71], [-2.18, 1.01, 24.85], [-2.07, 3.81, 24.99], [-0.71, 0.22, 25.26], [-10.89, 7.37, 7.46], [-9.43, 3.79, 7.28], [-9.44, 6.57, 7.4], [-10.89, 1.39, 7.59], [-9.43, 2.33, 7.99], [-9.43, 5.01, 8.36], [-10.88, 5.27, 9.31], [-9.43, 2.35, 9.75], [-10.88, 2.41, 10.69], [-10.89, 5.4, 11.05], [-9.44, 6.23, 11.49], [-10.89, 1.01, 11.71], [-10.89, 3.8, 11.71], [-9.43, 0.22, 12.2], [-10.89, 3.58, 13.44], [-9.43, 7.6, 13.92], [-9.43, 2.78, 13.94], [-10.89, 5.17, 14.14], [-9.43, 6.0, 14.59], [-9.43, 1.38, 14.96], [-10.89, 1.41, 15.91], [-9.43, 6.19, 16.31], [-10.89, 6.22, 17.26], [-10.89, 1.59, 17.63], [-9.43, 2.43, 18.08], [-10.89, 4.82, 18.28], [-10.89, 0.0, 18.3], [-9.43, 4.01, 18.78], [-10.89, 7.38, 20.02], [-9.44, 3.79, 20.49], [-9.43, 6.58, 20.49], [-10.89, 1.36, 20.73], [-9.43, 2.2, 21.18], [-9.41, 5.18, 21.5], [-10.9, 5.23, 22.4], [-9.43, 2.36, 22.9], [-10.87, 2.46, 23.81], [-10.84, 5.4, 24.09], [-9.41, 6.26, 24.42], [-10.9, 1.01, 24.8], [-10.91, 3.86, 24.79], [-9.45, 0.14, 25.24], [-4.16, 4.46, 48.72], [-5.87, 2.56, 48.05], [-1.25, 2.57, 48.02], [-7.74, 4.47, 46.97], [-2.39, 4.47, 46.85], [-10.03, 2.57, 46.07], [-5.0, 2.58, 45.78], [-11.4, 4.47, 45.06], [-6.75, 4.47, 44.73], [-8.55, 2.57, 44.06], [-2.68, 4.46, 43.06], [-0.9, 2.54, 42.4], [-5.54, 2.57, 42.16], [-10.71, 4.46, 41.34], [-4.24, 4.47, 41.1], [-8.34, 2.54, 40.38], [-1.86, 2.56, 40.14], [-7.04, 4.44, 39.32], [-0.07, 4.47, 39.07], [-9.89, 2.55, 38.41], [-4.09, 4.45, 37.37], [-5.88, 2.58, 36.73], [-1.23, 2.54, 36.48], [-7.66, 4.45, 35.65], [-2.52, 4.44, 35.41], [-10.04, 2.56, 34.7], [-4.92, 2.56, 34.46], [-11.34, 4.47, 33.63], [-6.7, 4.43, 33.38], [-8.48, 2.56, 32.73], [-2.85, 4.54, 31.51], [-0.7, 2.81, 30.88], [-5.55, 2.54, 30.63], [-10.58, 4.53, 30.02], [-4.43, 4.47, 29.55], [-8.85, 2.96, 29.31], [-1.87, 2.54, 28.64], [-7.33, 4.51, 28.05], [-0.42, 4.08, 26.51], [-10.09, 2.45, 27.23], [-4.16, 0.67, 48.72], [-5.87, 6.36, 48.05], [-1.25, 6.37, 48.02], [-7.74, 0.67, 46.97], [-2.39, 0.67, 46.85], [-10.03, 6.36, 46.07], [-5.0, 6.37, 45.78], [-11.4, 0.67, 45.06], [-6.75, 0.67, 44.73], [-8.55, 6.37, 44.06], [-2.68, 0.66, 43.06], [-0.9, 6.34, 42.4], [-5.54, 6.37, 42.16], [-10.71, 0.66, 41.34], [-4.24, 0.67, 41.1], [-8.34, 6.34, 40.38], [-1.86, 6.35, 40.14], [-7.04, 0.64, 39.32], [-0.07, 0.68, 39.07], [-9.89, 6.34, 38.41], [-4.09, 0.65, 37.37], [-5.88, 6.38, 36.73], [-1.23, 6.34, 36.48], [-7.66, 0.65, 35.65], [-2.52, 0.64, 35.41], [-10.04, 6.36, 34.7], [-4.92, 6.36, 34.46], [-11.34, 0.67, 33.63], [-6.7, 0.63, 33.38], [-8.48, 6.36, 32.73], [-2.73, 0.72, 31.76], [-1.14, 6.48, 31.17], [-5.61, 6.42, 30.64], [-10.86, 0.73, 30.17], [-4.05, 0.74, 29.66], [-7.8, 6.68, 29.01], [-1.81, 6.39, 28.77], [-6.31, 0.34, 27.49], [-0.21, 0.58, 27.9], [-9.83, 6.73, 27.17]], "relaxed_positions_A": [[-7.98, 7.37, 7.46], [-6.53, 3.79, 7.28], [-6.53, 6.57, 7.4], [-7.98, 1.39, 7.59], [-6.53, 2.33, 7.99], [-6.53, 5.01, 8.36], [-7.98, 5.27, 9.31], [-6.53, 2.35, 9.75], [-7.98, 2.41, 10.69], [-7.98, 5.4, 11.05], [-6.53, 6.23, 11.49], [-7.98, 1.01, 11.71], [-7.98, 3.8, 11.71], [-6.53, 0.22, 12.2], [-7.98, 3.58, 13.44], [-6.53, 7.6, 13.92], [-6.53, 2.78, 13.94], [-7.98, 5.17, 14.14], [-6.53, 6.0, 14.59], [-6.53, 1.38, 14.96], [-7.98, 1.41, 15.91], [-6.53, 6.19, 16.31], [-7.98, 6.22, 17.26], [-7.98, 1.59, 17.63], [-6.53, 2.43, 18.08], [-7.98, 4.82, 18.28], [-7.98, 0.0, 18.3], [-6.53, 4.01, 18.78], [-7.98, 7.38, 20.02], [-6.51, 3.79, 20.49], [-6.53, 6.57, 20.48], [-7.98, 1.37, 20.72], [-6.53, 2.2, 21.21], [-6.52, 5.18, 21.52], [-7.96, 5.23, 22.44], [-6.54, 2.36, 22.93], [-7.99, 2.5, 23.93], [-7.97, 5.3, 24.2], [-6.54, 6.22, 24.68], [-8.01, 1.01, 24.94], [-8.04, 3.82, 24.89], [-6.56, 0.18, 25.34], [-5.08, 7.37, 7.46], [-3.63, 3.79, 7.28], [-3.63, 6.57, 7.4], [-5.08, 1.39, 7.59], [-3.63, 2.33, 7.99], [-3.63, 5.01, 8.36], [-5.08, 5.27, 9.31], [-3.63, 2.35, 9.75], [-5.08, 2.41, 10.69], [-5.08, 5.4, 11.05], [-3.63, 6.23, 11.49], [-5.08, 1.01, 11.71], [-5.08, 3.8, 11.71], [-3.63, 0.22, 12.2], [-5.08, 3.58, 13.44], [-3.63, 7.6, 13.92], [-3.63, 2.78, 13.94], [-5.08, 5.17, 14.14], [-3.63, 6.0, 14.59], [-3.63, 1.38, 14.96], [-5.08, 1.41, 15.91], [-3.63, 6.19, 16.31], [-5.08, 6.22, 17.26], [-5.08, 1.59, 17.63], [-3.63, 2.43, 18.08], [-5.08, 4.82, 18.28], [-5.08, 0.0, 18.3], [-3.63, 4.01, 18.78], [-5.08, 7.38, 20.02], [-3.62, 3.79, 20.52], [-3.62, 6.57, 20.51], [-5.08, 1.36, 20.74], [-3.63, 2.19, 21.2], [-3.65, 5.18, 21.55], [-5.08, 5.26, 22.49], [-3.62, 2.31, 22.96], [-5.12, 2.56, 23.92], [-5.12, 5.29, 24.27], [-3.62, 6.23, 24.65], [-5.12, 1.02, 24.85], [-4.98, 3.82, 24.94], [-3.66, 0.28, 24.71], [-2.18, 7.37, 7.46], [-0.72, 3.79, 7.28], [-0.73, 6.57, 7.4], [-2.18, 1.39, 7.59], [-0.73, 2.33, 7.99], [-0.73, 5.01, 8.36], [-2.18, 5.27, 9.31], [-0.73, 2.35, 9.75], [-2.18, 2.41, 10.69], [-2.18, 5.4, 11.05], [-0.73, 6.23, 11.49], [-2.18, 1.01, 11.71], [-2.18, 3.8, 11.71], [-0.73, 0.22, 12.2], [-2.18, 3.58, 13.44], [-0.73, 7.6, 13.92], [-0.73, 2.78, 13.94], [-2.18, 5.17, 14.14], [-0.73, 6.0, 14.59], [-0.73, 1.38, 14.96], [-2.18, 1.41, 15.91], [-0.73, 6.19, 16.31], [-2.18, 6.22, 17.26], [-2.18, 1.59, 17.63], [-0.73, 2.43, 18.08], [-2.18, 4.82, 18.28], [-2.18, 0.0, 18.3], [-0.73, 4.01, 18.78], [-2.18, 7.38, 20.02], [-0.74, 3.78, 20.49], [-0.73, 6.57, 20.5], [-2.18, 1.36, 20.73], [-0.73, 2.2, 21.17], [-0.74, 5.17, 21.5], [-2.18, 5.21, 22.5], [-0.73, 2.39, 22.9], [-2.16, 2.53, 23.89], [-2.18, 5.34, 24.23], [-0.71, 6.21, 24.73], [-2.17, 1.04, 24.88], [-2.06, 3.82, 24.99], [-0.72, 0.24, 25.27], [-10.89, 7.37, 7.46], [-9.43, 3.79, 7.28], [-9.44, 6.57, 7.4], [-10.89, 1.39, 7.59], [-9.43, 2.33, 7.99], [-9.43, 5.01, 8.36], [-10.88, 5.27, 9.31], [-9.43, 2.35, 9.75], [-10.88, 2.41, 10.69], [-10.89, 5.4, 11.05], [-9.44, 6.23, 11.49], [-10.89, 1.01, 11.71], [-10.89, 3.8, 11.71], [-9.43, 0.22, 12.2], [-10.89, 3.58, 13.44], [-9.43, 7.6, 13.92], [-9.43, 2.78, 13.94], [-10.89, 5.17, 14.14], [-9.43, 6.0, 14.59], [-9.43, 1.38, 14.96], [-10.89, 1.41, 15.91], [-9.43, 6.19, 16.31], [-10.89, 6.22, 17.26], [-10.89, 1.59, 17.63], [-9.43, 2.43, 18.08], [-10.89, 4.82, 18.28], [-10.89, 0.0, 18.3], [-9.43, 4.01, 18.78], [-10.89, 7.38, 20.02], [-9.44, 3.79, 20.49], [-9.44, 6.57, 20.48], [-10.89, 1.36, 20.73], [-9.43, 2.2, 21.18], [-9.4, 5.18, 21.5], [-10.89, 5.23, 22.4], [-9.43, 2.36, 22.9], [-10.87, 2.48, 23.82], [-10.84, 5.41, 24.09], [-9.41, 6.27, 24.42], [-10.9, 1.02, 24.81], [-10.93, 3.88, 24.8], [-9.44, 0.16, 25.23], [-4.15, 4.46, 48.78], [-5.86, 2.56, 48.11], [-1.24, 2.57, 48.08], [-7.73, 4.46, 47.04], [-2.39, 4.46, 46.92], [-10.02, 2.56, 46.13], [-4.99, 2.57, 45.84], [-11.39, 4.46, 45.13], [-6.74, 4.46, 44.79], [-8.54, 2.57, 44.13], [-2.67, 4.45, 43.13], [-0.89, 2.53, 42.47], [-5.53, 2.57, 42.22], [-10.7, 4.45, 41.4], [-4.23, 4.46, 41.16], [-8.33, 2.53, 40.45], [-1.85, 2.55, 40.21], [-7.03, 4.43, 39.39], [-0.06, 4.47, 39.14], [-9.89, 2.54, 38.48], [-4.08, 4.44, 37.44], [-5.87, 2.57, 36.8], [-1.22, 2.54, 36.54], [-7.66, 4.45, 35.71], [-2.51, 4.44, 35.48], [-10.03, 2.56, 34.76], [-4.91, 2.55, 34.53], [-11.33, 4.46, 33.7], [-6.69, 4.43, 33.45], [-8.47, 2.55, 32.79], [-2.9, 4.53, 31.59], [-0.64, 2.78, 30.93], [-5.58, 2.54, 30.72], [-10.5, 4.5, 30.13], [-4.45, 4.47, 29.62], [-8.85, 2.92, 29.29], [-1.83, 2.54, 28.72], [-7.29, 4.49, 28.11], [-0.46, 4.14, 26.48], [-10.14, 2.45, 27.24], [-4.15, 0.66, 48.78], [-5.86, 6.35, 48.11], [-1.24, 6.37, 48.08], [-7.73, 0.66, 47.04], [-2.39, 0.67, 46.92], [-10.02, 6.36, 46.13], [-4.99, 6.37, 45.84], [-11.39, 0.66, 45.13], [-6.74, 0.67, 44.79], [-8.54, 6.37, 44.13], [-2.67, 0.65, 43.13], [-0.89, 6.33, 42.47], [-5.53, 6.36, 42.22], [-10.7, 0.66, 41.4], [-4.23, 0.66, 41.16], [-8.33, 6.33, 40.45], [-1.85, 6.35, 40.21], [-7.03, 0.64, 39.39], [-0.06, 0.67, 39.14], [-9.89, 6.34, 38.48], [-4.08, 0.64, 37.44], [-5.87, 6.37, 36.8], [-1.22, 6.34, 36.54], [-7.66, 0.65, 35.71], [-2.51, 0.64, 35.48], [-10.03, 6.36, 34.76], [-4.91, 6.35, 34.53], [-11.33, 0.66, 33.7], [-6.69, 0.63, 33.45], [-8.47, 6.35, 32.79], [-2.77, 0.71, 31.85], [-1.23, 6.45, 31.23], [-5.64, 6.43, 30.69], [-10.85, 0.7, 30.24], [-4.09, 0.74, 29.76], [-7.84, 6.69, 28.97], [-1.84, 6.39, 28.84], [-6.29, 0.31, 27.5], [-0.21, 0.6, 27.95], [-9.85, 6.73, 27.18]], "largest_force_eV_per_A": 0.044}, "notes_on_the_results": {"warnings": ["The slab of Si₃N₄ carries a field, by which its levels are put 0.32 eV higher at the interface than in its middle. The values are less sure for that.", "Alone, the slab of Si₃N₄ has states deep in its gap, as a face that isn't fully reconstructed does. Its bare levels, the dipole and the work may therefore be far from a real surface's, and so may the line-up where the crystals hardly bond.", "The joined cell has rearranged, moving an atom of Sb in Sb₂S₃ by 1.4 Å, and another search could end elsewhere.", "The crystals have begun to react or mix, and the values include that. These atoms have lost at least half of their shortest bonds to their own crystal, and are bonded to the other: 1 Sb of Sb₂S₃ (from S to N)."]}, "run_times": ["structure search with the learned potential PET-MAD and D3 (248 atoms): 905 s on 16 vCPUs (AMD EPYC).", "r²SCAN+rVV10 potentials and edges of a bulk crystal in our DFT code, 2 runs (14 to 20 atoms): 6 to 7 s each on 16 vCPUs (AMD EPYC).", "HSE06 band edges of a bulk crystal in our DFT code, 2 runs (14 to 20 atoms): 12 to 18 s each on 16 vCPUs (AMD EPYC).", "r²SCAN+rVV10 relaxation of a slab in our DFT code, 3 runs (80 to 248 atoms): 84 to 599 s each on 16 vCPUs (AMD EPYC).", "r²SCAN+rVV10 single point of a slab in our DFT code, 3 runs (80 to 248 atoms): 54 to 346 s each on 16 vCPUs (AMD EPYC)."]}